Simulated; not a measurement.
{"property": "how strain changes a point defect's energies", "host": "3C-SiC", "formula": "SiC", "defect": "O on a site of C paired with a vacancy of C", "symbol": "O_C–v_C", "method": "Plane-wave PAW DFT, in a supercell of 256 sites with one k-point away from Γ, Gaussian smearing of 0.01 eV and no symmetry, at 0 K and without vibrations, dispersion or spin–orbit coupling. Each charge starts from its own lowest site, structure and spin, which a search of many sites, rebonded shapes and random moves had found in r²SCAN and HSE06, without strain and with an older build. Other low shapes or spins were tried again here, and any that came lower was taken. HSE06 relaxed the atoms to 0.005 eV/Å without strain, and to 0.01 at each strain of the series. DD-r²SCAN and r²SCAN each moved the atoms again, without strain. Each method has its own lattice and elastic constants, and its cutoff's middle is 510 eV in HSE06, 570 eV in DD-r²SCAN and 570 eV in r²SCAN. DD-r²SCAN is a dielectric-dependent global hybrid on r²SCAN, whose 15.3% of exact exchange is the inverse of r²SCAN's optical permittivity. G₀W₀ gives only the slope of the host's gap, on r²SCAN's orbitals and lattice and among 6×6×6 k-points. Each relaxed cell was searched for lower electronic states, with an open shell's net spin held. A strained one starts from the unstrained structure and magnetic order, so another form may come lower under strain. Dipoles come from the stress less the perfect supercell's, averaged over the defect's own symmetry. Charged formation energies have Kumagai and Oba's correction, with r²SCAN's static permittivity and its slope in the strain. Their dipoles take the band edge's own slope, in place of the program's estimated offset.", "known_error": "Against measurements, and as a share of their mean size, HSE06 missed the volumes of 12 dopants in Si, Ge, GaAs and diamond by 20% on average, the pressure shifts of 16 levels in Si, Ge, GaAs and InP by 19%, and the traceless dipoles of 6 defects in Si and diamond by 26%, with every clear sign right. Most of those levels' shifts are largely the band's own. No other host was checked, and so no oxide or nitride.", "definitions": "Strain and stress are positive in tension. The conventional cell's a lies along x and its b in the plane of x and y, and tensors are listed as xx, yy, zz, yz, xz and xy. The elastic dipole is minus the formation energy's slope in the strain, with the atoms' chemical potentials fixed. The relaxation volume is that energy's slope in the pressure, where 1 Å³ is 6.24 meV/GPa. It's the crystal's change of volume at a fixed number of sites. An atom's listed neighbours are only its nearest, and may leave out bonds that are over about a tenth longer. So these volumes and the series leave out the new site that a vacancy's atom may take elsewhere, which its formation volume and enthalpy would include. A charged defect's values depend on where its electrons go, and have the Fermi level tied to the valence band's top unless they name the conduction band. Where a strain splits either edge, dipoles and slopes take its mean, while the series takes the highest valence state and the lowest conduction one. Under biaxial strain the crystal is a film on the named plane with a free face, and under uniaxial stress a bar along the named direction with free sides, both by linear elasticity. Slopes are for the printed orientation under each equivalent plane or direction. The series takes at each sign the one that lowers the energy most, as if the defect could turn. Each charge is oriented and turned by itself, so the difference of two charges' printed slopes needn't be a level's.", "notes": ["By the search it can also take the charge +3 and +4, at which it wasn't strained."], "host_crystal": {"space_group": "F-43m", "a_b_c_Å": {"HSE06": [4.349, 4.349, 4.349], "DD-r²SCAN": [4.344, 4.344, 4.344], "r²SCAN": [4.357, 4.357, 4.357]}, "volume_per_atom_Å3": {"HSE06": 10.28, "DD-r²SCAN": 10.25, "r²SCAN": 10.34}, "bulk_modulus_GPa": {"HSE06": 232, "DD-r²SCAN": 235, "r²SCAN": 226}, "elastic_constants_in_HSE06_GPa": {"C11": 416, "C12": 140, "C44": 259}, "band_gap_eV": {"HSE06": 2.22, "DD-r²SCAN": 2.6, "r²SCAN": 1.72}, "gap_under_pressure_meV_per_GPa": {"HSE06": -2.6, "DD-r²SCAN": -1.9, "r²SCAN": -2.8, "G₀W₀": -0.7}, "dipole_to_add_per_unit_charge_for_the_conduction_band_in_HSE06_eV": [-0.6, -0.6, -0.6, 0.0, 0.0, 0.0]}, "states": [{"charge": 2, "net_spin_μB": 0, "structure_in_HSE06": {"point_group_within_0.04_Å": "m", "in_words": "One O has 3 Si at 1.84 to 1.85 Å, and lies 0.32 Å from a site of C, which in the perfect crystal has 4 neighbours at a mean 1.88 Å. A site of C, which in the perfect crystal has 4 neighbours at a mean 1.88 Å, is empty, with 1 Si at 1.38 Å and 3 Si at 1.97 to 2.03 Å from its middle. The host's other largest moves are Si by 0.73 Å.", "nearest_atoms_Å": ["O -1.18 -1.18 0.09", "Si 0.60 0.60 -1.21", "Si -2.15 0.07 1.04", "Si 0.07 -2.15 1.04", "Si -2.13 -2.13 -1.17", "Si 2.25 0.00 1.06", "Si 0.00 2.25 1.06", "Si 2.27 2.27 -1.41"]}, "Bader_charges_and_volumes_in_HSE06": "O -1.71 e and 13.0 Å³; the perfect host's C -2.86 e and 16.3 Å³; the perfect host's Si +2.86 e and 4.3 Å³", "elastic_dipole_eV": {"HSE06": [-4.2, -4.2, -0.3, -14.7, -14.7, 3.8], "DD-r²SCAN": [-4.1, -4.1, -0.1, -15.1, -15.1, 3.7], "r²SCAN": [-3.4, -3.4, 0.3, -14.6, -14.6, 3.4]}, "relaxation_volume_Å3": {"HSE06": -2.0, "DD-r²SCAN": -1.9, "r²SCAN": -1.5}, "relaxation_volume_with_the_Fermi_level_at_the_conduction_band_Å3": {"HSE06": -2.8, "DD-r²SCAN": -2.5, "r²SCAN": -2.4}, "slopes_of_the_formation_energy": {"meV_per_%_of_biaxial_strain": {"(0 0 1)": {"HSE06": 82, "DD-r²SCAN": 81, "r²SCAN": 69}, "(0 1 0), (1 0 0)": {"HSE06": 16, "DD-r²SCAN": 15, "r²SCAN": 9}}, "meV_per_%_of_strain_under_uniaxial_stress": {"[1 1 0]": {"HSE06": 7, "DD-r²SCAN": 8, "r²SCAN": 4}, "[1 -1 0]": {"HSE06": 79, "DD-r²SCAN": 78, "r²SCAN": 69}, "[1 0 -1], [0 1 -1]": {"HSE06": -130, "DD-r²SCAN": -134, "r²SCAN": -133}, "[0 1 1], [1 0 1]": {"HSE06": 147, "DD-r²SCAN": 150, "r²SCAN": 142}}}}, {"charge": 1, "net_spin_μB": 1, "structure_in_HSE06": {"point_group_within_0.04_Å": "m", "in_words": "One O has 3 Si at 1.84 Å, and lies 0.33 Å from a site of C, which in the perfect crystal has 4 neighbours at a mean 1.88 Å. A site of C, which in the perfect crystal has 4 neighbours at a mean 1.88 Å, is empty, with 1 Si at 1.20 Å and 3 Si at 1.91 to 2.00 Å from its middle. The host's other largest moves are Si by 0.79 Å. The largest moments, in μB, are 0.19 on Si, 0.19 on Si and 0.12 on Si.", "nearest_atoms_Å": ["O -1.18 -1.18 0.10", "Si 0.64 0.64 -1.02", "Si -2.13 -2.13 -1.17", "Si -2.14 0.08 1.04", "Si 0.08 -2.14 1.04", "Si 2.24 -0.01 0.95", "Si -0.01 2.24 0.95", "Si 2.28 2.28 -1.36"]}, "Bader_charges_and_volumes_in_HSE06": "O -1.72 e and 12.9 Å³", "elastic_dipole_eV": {"HSE06": [-2.5, -2.5, -6.0, -15.3, -15.3, -0.5], "DD-r²SCAN": [-2.3, -2.3, -5.9, -15.8, -15.8, -0.6], "r²SCAN": [-1.9, -1.9, -5.4, -15.3, -15.3, -0.6]}, "relaxation_volume_Å3": {"HSE06": -2.5, "DD-r²SCAN": -2.4, "r²SCAN": -2.2}, "relaxation_volume_with_the_Fermi_level_at_the_conduction_band_Å3": {"HSE06": -2.9, "DD-r²SCAN": -2.7, "r²SCAN": -2.6}, "slopes_of_the_formation_energy": {"meV_per_%_of_biaxial_strain": {"(0 0 1)": {"HSE06": 10, "DD-r²SCAN": 8, "r²SCAN": 2}, "(0 1 0), (1 0 0)": {"HSE06": 68, "DD-r²SCAN": 67, "r²SCAN": 61}}, "meV_per_%_of_strain_under_uniaxial_stress": {"[1 1 0]": {"HSE06": 10, "DD-r²SCAN": 9, "r²SCAN": 7}, "[1 -1 0]": {"HSE06": 1, "DD-r²SCAN": -1, "r²SCAN": -4}, "[1 0 -1], [0 1 -1]": {"HSE06": -109, "DD-r²SCAN": -112, "r²SCAN": -111}, "[0 1 1], [1 0 1]": {"HSE06": 180, "DD-r²SCAN": 184, "r²SCAN": 176}}}}, {"charge": 0, "net_spin_μB": 0, "structure_in_HSE06": {"point_group_within_0.04_Å": "m", "in_words": "One O has 3 Si at 1.83 to 1.85 Å, and lies 0.33 Å from a site of C, which in the perfect crystal has 4 neighbours at a mean 1.88 Å. One Si lies between the sites, with 2 C at 2.13 Å and 3 Si at 2.31 to 2.43 Å. A site of Si, which in the perfect crystal has 4 neighbours at a mean 1.88 Å, is empty, with 2 C at 1.81 Å and 1 O at 2.21 Å from its middle. A site of C, which in the perfect crystal has 4 neighbours at a mean 1.88 Å, is empty, with 3 Si at 1.86 to 1.98 Å from its middle.", "nearest_atoms_Å": ["O 0.61 -1.37 -1.38", "Si -0.35 0.49 0.49", "C -1.67 -1.10 1.04", "C -1.67 1.04 -1.10", "Si -0.65 -2.31 -2.31", "Si 1.55 -0.10 -2.33", "Si 1.55 -2.33 -0.10", "Si 1.39 2.03 -0.21", "Si 1.39 -0.21 2.03", "Si -0.81 2.08 2.08"]}, "elastic_dipole_eV": {"HSE06": [-7.2, -0.2, -0.2, -4.0, -15.0, -15.0], "DD-r²SCAN": [-7.0, 0.2, 0.2, -4.2, -15.3, -15.3], "r²SCAN": [-6.5, 0.5, 0.5, -4.1, -14.9, -14.9]}, "relaxation_volume_Å3": {"HSE06": -1.8, "DD-r²SCAN": -1.5, "r²SCAN": -1.3}, "slopes_of_the_formation_energy": {"meV_per_%_of_biaxial_strain": {"(0 0 1), (0 1 0)": {"HSE06": 73, "DD-r²SCAN": 69, "r²SCAN": 64}, "(1 0 0)": {"HSE06": -44, "DD-r²SCAN": -51, "r²SCAN": -52}}, "meV_per_%_of_strain_under_uniaxial_stress": {"[1 1 0], [1 0 1]": {"HSE06": 179, "DD-r²SCAN": 181, "r²SCAN": 173}, "[1 -1 0], [1 0 -1]": {"HSE06": -103, "DD-r²SCAN": -107, "r²SCAN": -106}, "[0 1 1]": {"HSE06": 14, "DD-r²SCAN": 12, "r²SCAN": 11}, "[0 1 -1]": {"HSE06": -61, "DD-r²SCAN": -66, "r²SCAN": -67}}}}], "levels": [{"transition": "(+2/+1)", "above_the_valence_band_eV": {"HSE06": 1.38, "DD-r²SCAN": 1.45, "r²SCAN": 0.95}, "growth_of_its_distance_from_the_valence_band_meV_per_GPa": {"HSE06": -3, "DD-r²SCAN": -3, "r²SCAN": -4}, "growth_of_its_distance_from_the_conduction_band_meV_per_GPa": {"HSE06": 1, "DD-r²SCAN": 1, "r²SCAN": 1}}, {"transition": "(+1/0)", "above_the_valence_band_eV": {"HSE06": 1.79, "DD-r²SCAN": 1.96, "r²SCAN": 1.41}, "growth_of_its_distance_from_the_valence_band_meV_per_GPa": {"HSE06": 5, "DD-r²SCAN": 6, "r²SCAN": 5}, "growth_of_its_distance_from_the_conduction_band_meV_per_GPa": {"HSE06": -7, "DD-r²SCAN": -8, "r²SCAN": -8}}], "agreement_of_the_methods": "Each of the defect's volumes and slopes has 3 methods. Of the 25 that aren't close to zero, they agree on every sign, and their range is a median 14% of the largest size. They agree on the order of the charges' volumes.", "series_in_HSE06": {"hydrostatic_pressure": {"volume_change_%": [-1.5, 0.0, 1.5], "pressure_GPa": [3.59, 0.0, -3.37], "band_gap_eV": [2.214, 2.224, 2.232], "charge_+2": {"change_in_formation_energy_meV": [-48, 0, 34], "the_same_at_the_conduction_band_meV": [-67, 0, 51], "mean_distance_from_O_to_its_3_nearest_Si_Å": [1.836, 1.844, 1.853], "mean_distance_from_an_empty_site_of_C_to_its_neighbours_Å": [1.82, 1.838, 1.856]}, "charge_+1": {"change_in_formation_energy_meV": [-60, 0, 48], "the_same_at_the_conduction_band_meV": [-70, 0, 56], "mean_distance_from_O_to_its_3_nearest_Si_Å": [1.834, 1.843, 1.851], "mean_distance_from_an_empty_site_of_C_to_its_neighbours_Å": [1.74, 1.754, 1.768]}, "charge_0": {"change_in_formation_energy_meV": [-45, 0, 32], "mean_distance_from_O_to_its_3_nearest_Si_Å": [1.833, 1.842, 1.85], "mean_distance_from_an_empty_site_of_C_to_its_neighbours_less_any_that_has_left_its_site_Å": [1.886, 1.902, 1.918]}, "(+2/+1)_above_the_valence_band_eV": [1.37, 1.383, 1.396], "(+1/0)_above_the_valence_band_eV": [1.81, 1.794, 1.778]}, "biaxial_strain_on_(0 0 1)_unless_another_is_named": {"strain_%": [-2.0, -1.0, 0.0, 1.0, 2.0], "stress_GPa": [-9.89, -4.78, 0.0, 4.47, 8.65], "volume_change_per_unit_strain": 1.33, "band_gap_eV": [2.02, 2.123, 2.224, 2.052, 1.89], "rise_of_the_valence_top_beyond_its_mean_slope_meV": [89, 42, 0, 77, 153], "what_spin–orbit_coupling_would_add_to_that_rise_meV": [0, 0, 0, -4, -4], "charge_+2": {"plane": ["(0 0 1)", "(0 0 1)", null, "(0 1 0)", "(0 1 0)"], "change_in_formation_energy_meV": [-52, -13, 0, 153, 272], "the_same_at_the_conduction_band_meV": [-460, -214, 0, -190, -396], "mean_distance_from_O_to_its_3_nearest_Si_Å": [1.832, 1.838, 1.844, 1.852, 1.86], "mean_distance_from_an_empty_site_of_C_to_its_neighbours_Å": [1.816, 1.827, 1.838, 1.856, 1.875]}, "charge_+1": {"plane": ["(0 1 0)", "(0 1 0)", null, "(0 0 1)", "(0 0 1)"], "change_in_formation_energy_meV": [-130, -46, 0, 76, 131], "the_same_at_the_conduction_band_meV": [-334, -147, 0, -95, -203], "mean_distance_from_O_to_its_3_nearest_Si_Å": [1.828, 1.835, 1.843, 1.85, 1.858], "mean_distance_from_an_empty_site_of_C_to_its_neighbours_Å": [1.729, 1.741, 1.754, 1.762, 1.771]}, "charge_0": {"plane": ["(0 0 1)", "(0 0 1)", null, "(1 0 0)", "(1 0 0)"], "change_in_formation_energy_meV": [-220, -91, 0, -53, -123], "mean_distance_from_O_to_its_3_nearest_Si_Å": [1.826, 1.834, 1.842, 1.85, 1.858], "mean_distance_from_an_empty_site_of_C_to_its_neighbours_less_any_that_has_left_its_site_Å": [1.874, 1.888, 1.902, 1.916, 1.93]}, "(+2/+1)_above_the_valence_band_eV": [1.305, 1.35, 1.383, 1.306, 1.242], "(+1/0)_above_the_valence_band_eV": [1.704, 1.75, 1.794, 1.665, 1.541]}, "uniaxial_stress_along_[1 1 0]_unless_another_is_named": {"strain_%": [-1.0, 0.0, 1.0], "stress_GPa": [-5.02, 0.0, 4.76], "volume_change_per_unit_strain": 0.7, "band_gap_eV": [2.122, 2.224, 2.128], "rise_of_the_valence_top_beyond_its_mean_slope_meV": [70, 0, 40], "what_spin–orbit_coupling_would_add_to_that_rise_meV": [-5, 0, -4], "charge_+2": {"direction": ["[0 1 1]", null, "[1 0 -1]"], "change_in_formation_energy_meV": [-20, 0, -58], "the_same_at_the_conduction_band_meV": [-223, 0, -249], "mean_distance_from_O_to_its_3_nearest_Si_Å": [1.837, 1.844, 1.845], "mean_distance_from_an_empty_site_of_C_to_its_neighbours_Å": [1.829, 1.838, 1.848]}, "charge_+1": {"direction": ["[0 1 1]", null, "[1 0 -1]"], "change_in_formation_energy_meV": [-128, 0, -77], "the_same_at_the_conduction_band_meV": [-230, 0, -173], "mean_distance_from_O_to_its_3_nearest_Si_Å": [1.836, 1.843, 1.844], "mean_distance_from_an_empty_site_of_C_to_its_neighbours_Å": [1.75, 1.754, 1.763]}, "charge_0": {"direction": ["[1 1 0]", null, "[1 -1 0]"], "change_in_formation_energy_meV": [-193, 0, -111], "mean_distance_from_O_to_its_3_nearest_Si_Å": [1.835, 1.842, 1.843], "mean_distance_from_an_empty_site_of_C_to_its_neighbours_less_any_that_has_left_its_site_Å": [1.898, 1.902, 1.913]}, "(+2/+1)_above_the_valence_band_eV": [1.274, 1.383, 1.363], "(+1/0)_above_the_valence_band_eV": [1.73, 1.794, 1.761]}}, "run_times": ["r²SCAN relaxation and search for lower states of the perfect supercell, in the DFT code (256 atoms): 160 s on 8 vCPUs (AMD EPYC).", "r²SCAN relaxation, in the DFT code, 6 runs (255 atoms): 79 to 179 s each on 8 vCPUs (AMD EPYC).", "HSE06 relaxation and search for lower states of the perfect supercell, in the DFT code (256 atoms): 37 s on one H200.", "HSE06 relaxation and search for lower states, in the DFT code, 3 runs (255 atoms): 32 to 37 s each on one H200.", "HSE06 relaxations and searches for lower states under strain of the perfect supercell, in the DFT code, 6 runs (256 atoms): 50 to 97 s each on one H200.", "HSE06 relaxations and searches for lower states under strain of the perfect supercell, in the DFT code, 2 runs (256 atoms): 57 to 106 s each on one H100.", "HSE06 relaxations and searches for lower states under strain, in the DFT code, 2 runs (255 atoms): 229 to 234 s each on one H200.", "HSE06 relaxations and searches for lower states under strain, in the DFT code (255 atoms): 227 s on one H100.", "DD-r²SCAN relaxation and search for lower states of the perfect supercell, in the DFT code (256 atoms): 44 s on one H200.", "DD-r²SCAN relaxation and search for lower states, in the DFT code, 3 runs (255 atoms): 43 to 65 s each on one H200.", "r²SCAN relaxation and search for lower states, in the DFT code, 3 runs (255 atoms): 347 to 662 s each on 8 vCPUs (AMD EPYC)."]}